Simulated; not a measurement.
{"formula": "Ca3Co(CN)3", "space_group": "P6_3/m", "property": "phonon spectrum", "method": {"name": "harmonic phonons by finite displacements in r²SCAN", "program": "The DFT code for the forces and phonopy 4.13 for the interpolation, with our own scripts for the force constants and sums", "known_error": "In our tests of r²SCAN on insulators without moments, the highest optical frequency at Γ, without any longitudinal shift, was typically 1.3% from the measured one (91 crystals) and the entropy at 298 K 1.2% (62), with nine in ten within about 6 and 4%, but one soft polar mode was 30% too low."}, "notes": ["The force constants are from frozen waves at 4 distinct wavevectors, on a superlattice that is at least 10 Å across.", "The LO–TO splitting is from Born charges and ε∞ found by perturbation theory with r²SCAN.", "The sums over the modes are given whether or not the crystal survives to each temperature, and leave out anharmonicity and thermal expansion.", "An instability between the calculated wavevectors could be missed, as could a weak one to a uniform strain.", "The Debye temperature is that of a Debye spectrum with the same mean frequency, and can lie far from the usual one, which rests on the sound waves.", "A negative frequency is an imaginary one.", "Wavevectors q are in the reciprocal axes of the conventional cell.", "The remaining notes are on the crystal's structure and ground state.", "The gap in r²SCAN is typically 20 to 30% too narrow, by our tests."], "caution": "Some of these results are doubtful; see the notes after them.", "values": {"has_imaginary_modes": false, "highest_frequency_cm-1": 1800, "optical_frequencies_at_gamma_cm-1": [58, 58, 91, 110, 115, 115, 122, 123, 123, 135, 135, 149, 152, 152, 155, 182, 182, 187, 190, 190, 196, 234, 253, 253, 255, 255, 263, 276, 283, 283, 296, 296, 302, 414, 424, 544, 544, 548, 548, 571, 572, 577, 577, 579, 579, 631, 634, 652, 652, 652, 652, 1679, 1679, 1721, 1721, 1784, 1798], "frequencies_at_zone_boundary_cm-1": {"M": [51, 52, 69, 70, 93, 101, 108, 115, 115, 118, 124, 124, 140, 144, 154, 159, 161, 166, 177, 178, 182, 188, 199, 208, 234, 237, 246, 252, 274, 278, 281, 284, 294, 296, 303, 306, 418, 420, 544, 544, 547, 549, 572, 574, 575, 580, 587, 587, 632, 633, 649, 650, 651, 652, 1680, 1681, 1727, 1767, 1796, 1796], "A": [86, 86, 86, 86, 92, 92, 111, 111, 111, 111, 132, 132, 171, 171, 171, 171, 177, 177, 209, 209, 209, 209, 224, 224, 247, 247, 247, 247, 250, 250, 285, 285, 285, 285, 317, 317, 419, 419, 539, 539, 539, 539, 570, 570, 579, 579, 579, 579, 647, 647, 652, 652, 652, 652, 1693, 1693, 1693, 1693, 1778, 1778], "L": [89, 89, 98, 98, 101, 101, 111, 111, 120, 120, 146, 146, 158, 158, 179, 179, 184, 184, 205, 205, 210, 210, 213, 213, 239, 239, 250, 250, 261, 261, 284, 284, 287, 287, 309, 309, 419, 419, 539, 539, 539, 539, 572, 572, 579, 579, 583, 583, 645, 645, 650, 650, 652, 652, 1694, 1694, 1707, 1707, 1775, 1775]}, "dispersion_cm-1": {"(ζ, 0, 0)": {"ζ = 0": [0, 0, 0, 58, 58, 91, 110, 115, 115, 122, 123, 123, 135, 136, 149, 152, 152, 155, 182, 187, 190, 190, 194, 196, 234, 253, 255, 255, 263, 276, 283, 283, 296, 296, 302, 332, 414, 424, 544, 544, 548, 548, 571, 572, 577, 579, 579, 585, 631, 634, 652, 652, 652, 653, 1679, 1679, 1721, 1784, 1785, 1798], "ζ = 1/4*": [-14, 35, 55, 73, 82, 98, 100, 113, 115, 119, 121, 126, 134, 146, 152, 154, 156, 162, 178, 178, 185, 191, 199, 213, 225, 245, 250, 254, 266, 277, 282, 284, 295, 296, 303, 321, 415, 423, 544, 544, 547, 548, 570, 573, 576, 580, 585, 586, 631, 634, 649, 650, 654, 655, 1679, 1681, 1722, 1777, 1789, 1800], "ζ = 1/2": [51, 52, 69, 70, 93, 101, 108, 115, 115, 118, 124, 124, 140, 144, 154, 159, 161, 166, 177, 178, 182, 188, 199, 208, 234, 237, 246, 252, 274, 278, 281, 284, 294, 296, 303, 306, 418, 420, 544, 544, 547, 549, 572, 574, 575, 580, 587, 587, 632, 633, 649, 650, 651, 652, 1680, 1681, 1727, 1767, 1796, 1796]}, "(ζ, ζ, 0)": {"ζ = 0": [0, 0, 0, 58, 58, 91, 110, 115, 115, 122, 123, 123, 135, 136, 149, 152, 152, 155, 182, 187, 190, 190, 194, 196, 234, 253, 255, 255, 263, 276, 283, 283, 296, 296, 302, 332, 414, 424, 544, 544, 548, 548, 571, 572, 577, 579, 579, 585, 631, 634, 652, 652, 652, 653, 1679, 1679, 1721, 1784, 1785, 1798], "ζ = 1/3*": [61, 61, 78, 81, 81, 81, 110, 111, 111, 128, 128, 128, 141, 141, 148, 169, 171, 174, 174, 177, 177, 186, 198, 198, 227, 227, 252, 271, 278, 282, 282, 285, 285, 295, 295, 304, 419, 419, 543, 546, 546, 548, 574, 576, 576, 584, 584, 584, 633, 633, 647, 647, 650, 655, 1678, 1705, 1705, 1766, 1797, 1797], "ζ = 1/2": [51, 52, 69, 70, 93, 101, 108, 115, 115, 118, 124, 124, 140, 144, 154, 159, 161, 166, 177, 178, 182, 188, 199, 208, 234, 237, 246, 252, 274, 278, 281, 284, 294, 296, 303, 306, 418, 420, 544, 544, 547, 549, 572, 574, 575, 580, 587, 587, 632, 633, 649, 650, 651, 652, 1680, 1681, 1727, 1767, 1796, 1796]}, "(0, 0, ζ)": {"ζ = 0": [0, 0, 0, 58, 58, 91, 110, 115, 115, 122, 123, 123, 135, 135, 149, 152, 152, 166, 182, 182, 187, 190, 190, 196, 234, 253, 253, 255, 255, 263, 283, 283, 296, 296, 302, 374, 414, 424, 544, 544, 548, 548, 571, 572, 577, 577, 579, 579, 634, 643, 652, 652, 652, 652, 1679, 1679, 1721, 1721, 1784, 1798], "ζ = 1/4*": [50, 50, 72, 72, 87, 101, 112, 112, 116, 128, 128, 132, 146, 158, 158, 172, 179, 179, 180, 180, 180, 187, 187, 234, 239, 249, 249, 253, 253, 259, 286, 286, 293, 293, 296, 358, 416, 422, 541, 541, 544, 544, 570, 571, 578, 578, 579, 579, 639, 646, 652, 652, 652, 652, 1682, 1682, 1711, 1711, 1779, 1789], "ζ = 1/2": [86, 86, 86, 86, 92, 92, 111, 111, 111, 111, 132, 132, 171, 171, 171, 171, 177, 177, 209, 209, 209, 209, 224, 224, 247, 247, 247, 247, 250, 250, 285, 285, 285, 285, 317, 317, 419, 419, 539, 539, 539, 539, 570, 570, 579, 579, 579, 579, 647, 647, 652, 652, 652, 652, 1693, 1693, 1693, 1693, 1778, 1778]}}, "density_of_states": {"bin_width_cm-1": 100, "percent_of_modes": [8, 27, 21, 3, 3, 17, 10, 0, 0, 0, 0, 0, 0, 0, 0, 0, 4, 6]}, "mean_frequency_cm-1": 457, "mean_frequency_by_element_cm-1": {"Ca": 181, "Co": 286, "C": 736, "N": 512}, "debye_temperature_of_the_mean_frequency_K": 877, "widest_gap_cm-1": 1023, "branch_groups": [{"branches": 36, "range_cm-1": [0, 374], "kinetic_energy_percent": {"Ca": 49, "N": 32, "Co": 12}}, {"branches": 2, "range_cm-1": [414, 424], "kinetic_energy_percent": {"C": 84, "N": 13}}, {"branches": 4, "range_cm-1": [538, 549], "kinetic_energy_percent": {"C": 85, "N": 13}}, {"branches": 6, "range_cm-1": [569, 587], "kinetic_energy_percent": {"C": 70, "N": 28}}, {"branches": 6, "range_cm-1": [631, 655], "kinetic_energy_percent": {"C": 45, "N": 28, "Co": 26}}, {"branches": 6, "range_cm-1": [1678, 1800], "kinetic_energy_percent": {"C": 59, "N": 41}}], "zero_point_energy_meV_per_atom": 85.0, "vibrational_free_energy_meV_per_atom": {"50 K": 85, "100 K": 83, "200 K": 73, "298 K": 55, "600 K": -33, "1000 K": -203}, "vibrational_entropy_J_per_K_mol_atoms": {"50 K": 1.6, "100 K": 5.8, "200 K": 14.0, "298 K": 20.6, "600 K": 34.6, "1000 K": 46.2}, "isochoric_heat_capacity_J_per_K_mol_atoms": {"50 K": 3.5, "100 K": 8.9, "200 K": 14.9, "298 K": 18.0, "600 K": 21.8, "1000 K": 23.5}, "isochoric_specific_heat_at_298_K_J_per_g_K": 0.7, "mean_on_site_force_constant_N_per_m": {"Ca": 95, "Co": 475, "C": 569, "N": 434}, "rms_displacement_along_one_axis_at_298_K_Å": null, "rms_displacement_along_one_axis_at_0_K_Å": null, "rms_displacement_by_axis_at_298_K_Å": null}, "structure": {"cell": {"a": 8.342, "c": 5.039}, "sites": [["Ca", "6h", 0.3622, 0.0591, 0.25], ["Co", "2c", "1/3", "2/3", 0.25], ["C", "6h", 0.1417, 0.6953, 0.25], ["N", "6h", 0.0161, 0.7328, 0.25]], "relaxed_in": "r²SCAN", "starting_structure": "a guess, made by putting other elements into another crystal's structure, and relaxing or resizing it with learned potentials"}, "ground_state": {"method": "r²SCAN", "program": "dft", "energy_above_hull_meV_per_atom": 0, "magnetic_order": "none"}, "notes_on_the_results": {"notes": ["No mode is imaginary at the wavevectors that were calculated. Between them the interpolation dips to 24i cm⁻¹ in a few modes, which is probably its own error. Calculated directly at q = (1/5, 0, 0), where it gave 21i, the lowest mode is 23 cm⁻¹.", "The optical frequencies at Γ are without the shift of the longitudinal modes, which takes none above the highest.", "The zone's boundary is listed only where a wave doubles the cell. The softest mode there has 60% of its kinetic energy on Ca, 20% on Co and 11% on C, and moves the atoms mostly perpendicular to c. Ca moves furthest.", "The displacements are unsettled and may be far off, and the sums at 50 to 200 K are less sure than the rest, since they rest on the longest waves, which the interpolation makes too soft.", "The dispersion's lines are in the reciprocal axes of the conventional cell, and run from Γ up to the wave that doubles the primitive cell. A point with * is interpolated, which is least sure for the lowest branches, and can make a real mode imaginary. At ζ = 0 the longitudinal modes have their shift for that direction. Here the interpolation may well make the lowest modes too soft."]}, "run_times": {"this_property": ["r²SCAN single point, 2 runs (20 atoms): 21 s (96 k-points) and 30 s (100 k-points) on 4 vCPUs (AMD EPYC).", "r²SCAN single point, 75 runs: from 14 s (20 atoms, 96 k-points) to 1.7 min (100 atoms, 20 k-points) on 16 vCPUs (AMD EPYC), summing to 54 min.", "r²SCAN DFPT permittivity and Born charges with their ground state (20 atoms, 96 k-points, further k-points of its own for the field's response): 23 s on 16 vCPUs (AMD EPYC).", "phonopy, phonon spectrum and thermal properties from given force constants (20 atoms): 12 s on 4 vCPUs (Intel Xeon).", "phonopy, phonon density of states from given force constants (20 atoms): 5 s on 4 vCPUs (Intel Xeon).", "phonopy, phonon dispersion from given force constants (20 atoms): 2 s on 4 vCPUs (Intel Xeon).", "Together these used 15 vCPU-hours."]}}